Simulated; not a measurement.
{"series": "Wet etching of GeH(GeH₃)₂–H by F⁻", "what_changes": "the number of explicit waters", "about": "These values are gathered from the members' own records, and the series may have further members that aren't given here. A pair of members is compared in the methods that have both. The methods disagree on it if two put it in opposite orders, each by more than any stated margin, and it's otherwise too close to tell if one is within that margin. Signs are counted likewise. A percentage is null where the mean size is within the margin. Agreement between methods doesn't show that they're right.", "quantities": [{"quantity": "the free-energy barrier at 25 °C, in kJ/mol, as the largest rise from the separate reactants, their complex or an intermediate", "methods_and_checks": ["Each cluster is a free molecule, whose name gives the bond that breaks after a dash, or as atoms 1 and 2 of its SMILES, and one step's rate isn't a film's etch rate. The functionals' values are def2-TZVPD single points by PySCF 2.15.1, in SMD water unless another continuum is named, on B3LYP-D4's structures, which a learned potential proposed, and with B3LYP-D4's vibrations. Any CCSD(T) is Psi4 1.11's DLPNO, with MP2's correction to the basis limit and ωB97M-V's solvation. The separate reactants are the cluster alone, and the etchant with its waters, each at 1 mol/L but for water, which is pure. Every method's barrier is along the path whose top is the lowest found by ωB97M-V, though it may start from a minimum beside that path, and every method's highest free energy is on that same path, which needn't be the lowest by the other methods. These calculations missed their check against measurements. ωB97M-V's barriers are 13 kJ/mol (17%) off on average for molecules in water, and order 49 of 53 clearly different pairs rightly, but its differences are about as far off as the measured ones are large. Against films' etch rates it's 27 kJ/mol (30%) off for Si, Ge and their compounds, and 44 (54%) too low for metals' oxides. It orders only 24 of 35 clear pairs of films rightly, and wrongly makes nitride faster than silica in dilute HF, and Ge slower than Si in H₂O₂.", {"for": ["no further water molecules", "1 further water molecule"], "about": "The continuum alone hydrates a small ion too weakly, so with few waters the separate reactants lie too high, by tens of kJ/mol where there are none, and the levels above them are too low. The barrier can still be much higher, with so little water to carry a proton or hydrate the group that leaves."}], "members": [{"member": "no further water molecules", "note": "Direct. Its record lists a doubt.", "ωB97M-V": 113.2, "PBE0-D3(BJ)": 120.6, "r²SCAN-D4": 110.8, "LC-ωPBE-D3(BJ)": 125.5, "CCSD(T)": 122.2, "ωB97M-V in C-PCM": 114.3}, {"member": "1 further water molecule", "note": "Direct.", "ωB97M-V": 149.4, "PBE0-D3(BJ)": 148.8, "r²SCAN-D4": 135.8, "LC-ωPBE-D3(BJ)": 159.0, "ωB97M-V in C-PCM": 162.4}, {"member": "2 further water molecules", "note": "Direct.", "ωB97M-V": 165.4, "PBE0-D3(BJ)": 159.8, "r²SCAN-D4": 147.8, "LC-ωPBE-D3(BJ)": 172.0, "ωB97M-V in C-PCM": 169.6}, {"member": "3 further water molecules", "note": "Direct.", "ωB97M-V": 175.8, "PBE0-D3(BJ)": 166.8, "r²SCAN-D4": 156.0, "LC-ωPBE-D3(BJ)": 180.6, "CCSD(T)": 192.9, "ωB97M-V in C-PCM": 174.4}, {"member": "4 further water molecules", "note": "Direct.", "ωB97M-V": 188.4, "PBE0-D3(BJ)": 177.7, "r²SCAN-D4": 166.6, "LC-ωPBE-D3(BJ)": 193.8, "ωB97M-V in C-PCM": 182.0}, {"member": "6 further water molecules", "note": "Direct.", "ωB97M-V": 178.7, "PBE0-D3(BJ)": 167.8, "r²SCAN-D4": 158.0, "LC-ωPBE-D3(BJ)": 184.2, "ωB97M-V in C-PCM": 174.8}], "agreement": {"margin": 4.0, "all methods": {"on_each_member's_sign": {"agree": 6, "disagree": 0}, "on_each_pair's_order": {"agree": 14, "disagree": 0, "too_close_to_tell": 1}}, "PBE0-D3(BJ) against ωB97M-V": {"on_each_member's_sign": {"agree": 6, "disagree": 0}, "on_each_pair's_order": {"agree": 14, "disagree": 0, "too_close_to_tell": 1}, "mean_difference": -4.9, "mean_absolute_difference_as_percent_of_the_mean_size": 4.6, "mean_absolute_difference_in_changes_between_members_as_percent_of_their_mean_size": 26.4}, "r²SCAN-D4 against ωB97M-V": {"on_each_member's_sign": {"agree": 6, "disagree": 0}, "on_each_pair's_order": {"agree": 14, "disagree": 0, "too_close_to_tell": 1}, "mean_difference": -16.0, "mean_absolute_difference_as_percent_of_the_mean_size": 9.9, "mean_absolute_difference_in_changes_between_members_as_percent_of_their_mean_size": 25.4}, "LC-ωPBE-D3(BJ) against ωB97M-V": {"on_each_member's_sign": {"agree": 6, "disagree": 0}, "on_each_pair's_order": {"agree": 14, "disagree": 0, "too_close_to_tell": 1}, "mean_difference": 7.37, "mean_absolute_difference_as_percent_of_the_mean_size": 4.6, "mean_absolute_difference_in_changes_between_members_as_percent_of_their_mean_size": 10.8}, "ωB97M-V in C-PCM against ωB97M-V": {"on_each_member's_sign": {"agree": 6, "disagree": 0}, "on_each_pair's_order": {"agree": 14, "disagree": 0, "too_close_to_tell": 1}, "mean_difference": 1.1, "mean_absolute_difference_as_percent_of_the_mean_size": 3.1, "mean_absolute_difference_in_changes_between_members_as_percent_of_their_mean_size": 26.1}, "CCSD(T) against ωB97M-V": {"on_each_member's_sign": {"agree": 2, "disagree": 0}, "on_each_pair's_order": {"agree": 1, "disagree": 0}, "mean_difference": 13.0, "mean_absolute_difference_as_percent_of_the_mean_size": 9.0, "mean_absolute_difference_in_changes_between_members_as_percent_of_their_mean_size": 12.9}}}, {"quantity": "the path's highest free energy above the separate reactants at 25 °C, in kJ/mol", "methods_and_checks": ["Each cluster is a free molecule, whose name gives the bond that breaks after a dash, or as atoms 1 and 2 of its SMILES, and one step's rate isn't a film's etch rate. The functionals' values are def2-TZVPD single points by PySCF 2.15.1, in SMD water unless another continuum is named, on B3LYP-D4's structures, which a learned potential proposed, and with B3LYP-D4's vibrations. Any CCSD(T) is Psi4 1.11's DLPNO, with MP2's correction to the basis limit and ωB97M-V's solvation. The separate reactants are the cluster alone, and the etchant with its waters, each at 1 mol/L but for water, which is pure. Every method's barrier is along the path whose top is the lowest found by ωB97M-V, though it may start from a minimum beside that path, and every method's highest free energy is on that same path, which needn't be the lowest by the other methods. These calculations missed their check against measurements. ωB97M-V's barriers are 13 kJ/mol (17%) off on average for molecules in water, and order 49 of 53 clearly different pairs rightly, but its differences are about as far off as the measured ones are large. Against films' etch rates it's 27 kJ/mol (30%) off for Si, Ge and their compounds, and 44 (54%) too low for metals' oxides. It orders only 24 of 35 clear pairs of films rightly, and wrongly makes nitride faster than silica in dilute HF, and Ge slower than Si in H₂O₂.", {"for": ["no further water molecules", "1 further water molecule"], "about": "The continuum alone hydrates a small ion too weakly, so with few waters the separate reactants lie too high, by tens of kJ/mol where there are none, and the levels above them are too low. The barrier can still be much higher, with so little water to carry a proton or hydrate the group that leaves."}], "members": [{"member": "no further water molecules", "ωB97M-V": 113.2, "PBE0-D3(BJ)": 120.6, "r²SCAN-D4": 110.8, "LC-ωPBE-D3(BJ)": 125.5, "CCSD(T)": 122.2, "ωB97M-V in C-PCM": 114.3}, {"member": "1 further water molecule", "ωB97M-V": 149.4, "PBE0-D3(BJ)": 148.8, "r²SCAN-D4": 135.8, "LC-ωPBE-D3(BJ)": 159.0, "ωB97M-V in C-PCM": 162.4}, {"member": "2 further water molecules", "ωB97M-V": 165.4, "PBE0-D3(BJ)": 159.8, "r²SCAN-D4": 147.8, "LC-ωPBE-D3(BJ)": 172.0, "ωB97M-V in C-PCM": 169.6}, {"member": "3 further water molecules", "ωB97M-V": 175.8, "PBE0-D3(BJ)": 166.8, "r²SCAN-D4": 156.0, "LC-ωPBE-D3(BJ)": 180.6, "CCSD(T)": 192.9, "ωB97M-V in C-PCM": 174.4}, {"member": "4 further water molecules", "ωB97M-V": 188.4, "PBE0-D3(BJ)": 177.7, "r²SCAN-D4": 166.6, "LC-ωPBE-D3(BJ)": 193.8, "ωB97M-V in C-PCM": 182.0}, {"member": "6 further water molecules", "ωB97M-V": 178.7, "PBE0-D3(BJ)": 167.8, "r²SCAN-D4": 158.0, "LC-ωPBE-D3(BJ)": 184.2, "ωB97M-V in C-PCM": 174.8}], "agreement": {"margin": 4.0, "all methods": {"on_each_member's_sign": {"agree": 6, "disagree": 0}, "on_each_pair's_order": {"agree": 14, "disagree": 0, "too_close_to_tell": 1}}, "PBE0-D3(BJ) against ωB97M-V": {"on_each_member's_sign": {"agree": 6, "disagree": 0}, "on_each_pair's_order": {"agree": 14, "disagree": 0, "too_close_to_tell": 1}, "mean_difference": -4.9, "mean_absolute_difference_as_percent_of_the_mean_size": 4.6, "mean_absolute_difference_in_changes_between_members_as_percent_of_their_mean_size": 26.4}, "r²SCAN-D4 against ωB97M-V": {"on_each_member's_sign": {"agree": 6, "disagree": 0}, "on_each_pair's_order": {"agree": 14, "disagree": 0, "too_close_to_tell": 1}, "mean_difference": -16.0, "mean_absolute_difference_as_percent_of_the_mean_size": 9.9, "mean_absolute_difference_in_changes_between_members_as_percent_of_their_mean_size": 25.4}, "LC-ωPBE-D3(BJ) against ωB97M-V": {"on_each_member's_sign": {"agree": 6, "disagree": 0}, "on_each_pair's_order": {"agree": 14, "disagree": 0, "too_close_to_tell": 1}, "mean_difference": 7.37, "mean_absolute_difference_as_percent_of_the_mean_size": 4.6, "mean_absolute_difference_in_changes_between_members_as_percent_of_their_mean_size": 10.8}, "ωB97M-V in C-PCM against ωB97M-V": {"on_each_member's_sign": {"agree": 6, "disagree": 0}, "on_each_pair's_order": {"agree": 14, "disagree": 0, "too_close_to_tell": 1}, "mean_difference": 1.1, "mean_absolute_difference_as_percent_of_the_mean_size": 3.1, "mean_absolute_difference_in_changes_between_members_as_percent_of_their_mean_size": 26.1}, "CCSD(T) against ωB97M-V": {"on_each_member's_sign": {"agree": 2, "disagree": 0}, "on_each_pair's_order": {"agree": 1, "disagree": 0}, "mean_difference": 13.0, "mean_absolute_difference_as_percent_of_the_mean_size": 9.0, "mean_absolute_difference_in_changes_between_members_as_percent_of_their_mean_size": 12.9}}}]}